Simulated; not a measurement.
{"series": "Diffusion of S along grain boundaries of Rh (fcc)", "what_changes": "the boundary", "about": "These values are gathered from the members' own records, and the series may have further members that aren't given here. A pair of members is compared in the methods that have both. The methods disagree on it if two put it in opposite orders, each by more than any stated margin, and it's otherwise too close to tell if one is within that margin. Signs are counted likewise. A percentage is null where the mean size is within the margin. Agreement between methods doesn't show that they're right.", "quantities": [{"quantity": "activation energy in the easiest direction, in eV", "methods_and_checks": ["r²SCAN forms and saddles in the DFT code, from a learned potential's search, with the other methods as single points on those structures, scaled to their own lattices. They're at 0 K, with one defect in a small periodic cell. Each activation energy counts from the lowest state in its own cell, so a boundary that binds the mover can have a higher one than the crystal and still carry more. H, B, C, N and O were made to travel only as interstitials. This sort missed its lab check, of activation energies in metals. Differences between guests in one metal were off by 0.41 eV, or 148% of their measured size. Differences between metals' self-diffusion were off by 0.50 eV, or 54% of their measured size. Most guests' measurements are of the triple product, which includes segregation, and were compared with the route's top over the guest in the perfect crystal. The median of three of our higher-energy boundaries stood for a polycrystal. Each was taken in its easiest direction, though a real polycrystal needs the harder ones too."], "members": [{"member": "Σ3 (111)[1-10] symmetric tilt boundary", "r²SCAN": 2.07, "PBEsol": 2.42, "RPBE": 2.0}, {"member": "Σ11 (113)[1-10] symmetric tilt boundary", "r²SCAN": 1.8, "PBEsol": 2.05, "RPBE": 1.72}, {"member": "Σ3 (112)[1-10] symmetric tilt boundary", "r²SCAN": 0.75, "PBEsol": 0.86, "RPBE": 0.71}, {"member": "Σ9 (221)[1-10] symmetric tilt boundary", "r²SCAN": 0.75, "PBEsol": 0.77, "RPBE": 0.66}, {"member": "Σ5 (001) twist boundary", "r²SCAN": 1.11, "PBEsol": 1.14, "RPBE": 0.96}, {"member": "Σ9 (114)[1-10] symmetric tilt boundary", "r²SCAN": 1.01, "PBEsol": 1.15, "RPBE": 0.92}, {"member": "Σ7 (321)[-111] symmetric tilt boundary", "r²SCAN": 1.41, "PBEsol": 1.63, "RPBE": 1.27}, {"member": "Σ5 (210)[001] symmetric tilt boundary", "r²SCAN": 1.1, "PBEsol": 1.17, "RPBE": 1.04}, {"member": "Σ5 (310)[001] symmetric tilt boundary", "r²SCAN": 1.24, "PBEsol": 1.43, "RPBE": 1.12}], "agreement": {"margin": 0.05, "all methods": {"on_each_member's_sign": {"agree": 9, "disagree": 0}, "on_each_pair's_order": {"agree": 32, "disagree": 0, "too_close_to_tell": 4}}, "PBEsol against r²SCAN": {"on_each_member's_sign": {"agree": 9, "disagree": 0}, "on_each_pair's_order": {"agree": 32, "disagree": 0, "too_close_to_tell": 4}, "mean_difference": 0.153, "mean_absolute_difference_as_percent_of_the_mean_size": 12.3, "mean_absolute_difference_in_changes_between_members_as_percent_of_their_mean_size": 25.2}, "RPBE against r²SCAN": {"on_each_member's_sign": {"agree": 9, "disagree": 0}, "on_each_pair's_order": {"agree": 33, "disagree": 0, "too_close_to_tell": 3}, "mean_difference": -0.0933, "mean_absolute_difference_as_percent_of_the_mean_size": 7.5, "mean_absolute_difference_in_changes_between_members_as_percent_of_their_mean_size": 8.4}}}, {"quantity": "segregation energy of the lowest state, in eV (negative where it's bound)", "methods_and_checks": ["r²SCAN forms and saddles in the DFT code, from a learned potential's search, with the other methods as single points on those structures, scaled to their own lattices. They're at 0 K, with one defect in a small periodic cell. Each activation energy counts from the lowest state in its own cell, so a boundary that binds the mover can have a higher one than the crystal and still carry more. H, B, C, N and O were made to travel only as interstitials. This sort missed its lab check, of activation energies in metals. Differences between guests in one metal were off by 0.41 eV, or 148% of their measured size. Differences between metals' self-diffusion were off by 0.50 eV, or 54% of their measured size. Most guests' measurements are of the triple product, which includes segregation, and were compared with the route's top over the guest in the perfect crystal. The median of three of our higher-energy boundaries stood for a polycrystal. Each was taken in its easiest direction, though a real polycrystal needs the harder ones too."], "members": [{"member": "Σ3 (111)[1-10] symmetric tilt boundary", "r²SCAN": -0.08, "PBEsol": -0.1, "RPBE": -0.08}, {"member": "Σ11 (113)[1-10] symmetric tilt boundary", "r²SCAN": -0.64, "PBEsol": -0.68, "RPBE": -0.63}, {"member": "Σ3 (112)[1-10] symmetric tilt boundary", "r²SCAN": -1.24, "PBEsol": -1.32, "RPBE": -1.16}, {"member": "Σ9 (221)[1-10] symmetric tilt boundary", "r²SCAN": -1.64, "PBEsol": -1.7, "RPBE": -1.48}, {"member": "Σ5 (001) twist boundary", "r²SCAN": -1.36, "PBEsol": -1.33, "RPBE": -1.21}, {"member": "Σ9 (114)[1-10] symmetric tilt boundary", "r²SCAN": -1.01, "PBEsol": -0.95, "RPBE": -0.86}, {"member": "Σ7 (321)[-111] symmetric tilt boundary", "r²SCAN": -1.55, "PBEsol": -1.66, "RPBE": -1.41}, {"member": "Σ5 (210)[001] symmetric tilt boundary", "r²SCAN": -1.8, "PBEsol": -1.81, "RPBE": -1.65}, {"member": "Σ5 (310)[001] symmetric tilt boundary", "r²SCAN": -1.83, "PBEsol": -1.9, "RPBE": -1.65}], "agreement": {"margin": 0.05, "all methods": {"on_each_member's_sign": {"agree": 9, "disagree": 0}, "on_each_pair's_order": {"agree": 33, "disagree": 0, "too_close_to_tell": 3}}, "PBEsol against r²SCAN": {"on_each_member's_sign": {"agree": 9, "disagree": 0}, "on_each_pair's_order": {"agree": 33, "disagree": 0, "too_close_to_tell": 3}, "mean_difference": -0.0333, "mean_absolute_difference_as_percent_of_the_mean_size": 4.3, "mean_absolute_difference_in_changes_between_members_as_percent_of_their_mean_size": 9.7}, "RPBE against r²SCAN": {"on_each_member's_sign": {"agree": 9, "disagree": 0}, "on_each_pair's_order": {"agree": 34, "disagree": 0, "too_close_to_tell": 2}, "mean_difference": 0.113, "mean_absolute_difference_as_percent_of_the_mean_size": 9.1, "mean_absolute_difference_in_changes_between_members_as_percent_of_their_mean_size": 11.0}}}, {"quantity": "activation energy in the easiest direction less the perfect crystal's, in eV", "methods_and_checks": ["r²SCAN forms and saddles in the DFT code, from a learned potential's search, with the other methods as single points on those structures, scaled to their own lattices. They're at 0 K, with one defect in a small periodic cell. Each activation energy counts from the lowest state in its own cell, so a boundary that binds the mover can have a higher one than the crystal and still carry more. H, B, C, N and O were made to travel only as interstitials. This sort missed its lab check, of activation energies in metals. Differences between guests in one metal were off by 0.41 eV, or 148% of their measured size. Differences between metals' self-diffusion were off by 0.50 eV, or 54% of their measured size. Most guests' measurements are of the triple product, which includes segregation, and were compared with the route's top over the guest in the perfect crystal. The median of three of our higher-energy boundaries stood for a polycrystal. Each was taken in its easiest direction, though a real polycrystal needs the harder ones too."], "members": [{"member": "Σ3 (111)[1-10] symmetric tilt boundary", "r²SCAN": -0.1, "PBEsol": -0.09, "RPBE": -0.08}, {"member": "Σ11 (113)[1-10] symmetric tilt boundary", "r²SCAN": -0.37, "PBEsol": -0.45, "RPBE": -0.35}, {"member": "Σ3 (112)[1-10] symmetric tilt boundary", "r²SCAN": -1.42, "PBEsol": -1.65, "RPBE": -1.37}, {"member": "Σ9 (221)[1-10] symmetric tilt boundary", "r²SCAN": -1.42, "PBEsol": -1.74, "RPBE": -1.41}, {"member": "Σ5 (001) twist boundary", "r²SCAN": -1.06, "PBEsol": -1.36, "RPBE": -1.11}, {"member": "Σ9 (114)[1-10] symmetric tilt boundary", "r²SCAN": -1.16, "PBEsol": -1.36, "RPBE": -1.15}, {"member": "Σ7 (321)[-111] symmetric tilt boundary", "r²SCAN": -0.76, "PBEsol": -0.88, "RPBE": -0.8}, {"member": "Σ5 (210)[001] symmetric tilt boundary", "r²SCAN": -1.07, "PBEsol": -1.33, "RPBE": -1.04}, {"member": "Σ5 (310)[001] symmetric tilt boundary", "r²SCAN": -0.93, "PBEsol": -1.07, "RPBE": -0.95}], "agreement": {"margin": 0.05, "all methods": {"on_each_member's_sign": {"agree": 9, "disagree": 0}, "on_each_pair's_order": {"agree": 32, "disagree": 0, "too_close_to_tell": 4}}, "PBEsol against r²SCAN": {"on_each_member's_sign": {"agree": 9, "disagree": 0}, "on_each_pair's_order": {"agree": 32, "disagree": 0, "too_close_to_tell": 4}, "mean_difference": -0.182, "mean_absolute_difference_as_percent_of_the_mean_size": 20.0, "mean_absolute_difference_in_changes_between_members_as_percent_of_their_mean_size": 25.1}, "RPBE against r²SCAN": {"on_each_member's_sign": {"agree": 9, "disagree": 0}, "on_each_pair's_order": {"agree": 33, "disagree": 0, "too_close_to_tell": 3}, "mean_difference": 0.00333, "mean_absolute_difference_as_percent_of_the_mean_size": 3.0, "mean_absolute_difference_in_changes_between_members_as_percent_of_their_mean_size": 7.5}}}, {"quantity": "activation energy of that mover's dilute flux in the easiest direction less the perfect crystal's, in eV (with the segregation energy counted)", "methods_and_checks": ["r²SCAN forms and saddles in the DFT code, from a learned potential's search, with the other methods as single points on those structures, scaled to their own lattices. They're at 0 K, with one defect in a small periodic cell. Each activation energy counts from the lowest state in its own cell, so a boundary that binds the mover can have a higher one than the crystal and still carry more. H, B, C, N and O were made to travel only as interstitials. This sort missed its lab check, of activation energies in metals. Differences between guests in one metal were off by 0.41 eV, or 148% of their measured size. Differences between metals' self-diffusion were off by 0.50 eV, or 54% of their measured size. Most guests' measurements are of the triple product, which includes segregation, and were compared with the route's top over the guest in the perfect crystal. The median of three of our higher-energy boundaries stood for a polycrystal. Each was taken in its easiest direction, though a real polycrystal needs the harder ones too."], "members": [{"member": "Σ3 (111)[1-10] symmetric tilt boundary", "r²SCAN": -0.18, "PBEsol": -0.19, "RPBE": -0.16}, {"member": "Σ11 (113)[1-10] symmetric tilt boundary", "r²SCAN": -1.0, "PBEsol": -1.13, "RPBE": -0.99}, {"member": "Σ3 (112)[1-10] symmetric tilt boundary", "r²SCAN": -2.65, "PBEsol": -2.97, "RPBE": -2.52}, {"member": "Σ9 (221)[1-10] symmetric tilt boundary", "r²SCAN": -3.06, "PBEsol": -3.43, "RPBE": -2.89}, {"member": "Σ5 (001) twist boundary", "r²SCAN": -2.41, "PBEsol": -2.7, "RPBE": -2.33}, {"member": "Σ9 (114)[1-10] symmetric tilt boundary", "r²SCAN": -2.17, "PBEsol": -2.31, "RPBE": -2.02}, {"member": "Σ7 (321)[-111] symmetric tilt boundary", "r²SCAN": -2.31, "PBEsol": -2.54, "RPBE": -2.22}, {"member": "Σ5 (210)[001] symmetric tilt boundary", "r²SCAN": -2.87, "PBEsol": -3.14, "RPBE": -2.69}, {"member": "Σ5 (310)[001] symmetric tilt boundary", "r²SCAN": -2.77, "PBEsol": -2.98, "RPBE": -2.6}], "agreement": {"margin": 0.05, "all methods": {"on_each_member's_sign": {"agree": 9, "disagree": 0}, "on_each_pair's_order": {"agree": 35, "disagree": 0, "too_close_to_tell": 1}}, "PBEsol against r²SCAN": {"on_each_member's_sign": {"agree": 9, "disagree": 0}, "on_each_pair's_order": {"agree": 35, "disagree": 0, "too_close_to_tell": 1}, "mean_difference": -0.219, "mean_absolute_difference_as_percent_of_the_mean_size": 10.1, "mean_absolute_difference_in_changes_between_members_as_percent_of_their_mean_size": 12.7}, "RPBE against r²SCAN": {"on_each_member's_sign": {"agree": 9, "disagree": 0}, "on_each_pair's_order": {"agree": 36, "disagree": 0}, "mean_difference": 0.111, "mean_absolute_difference_as_percent_of_the_mean_size": 5.1, "mean_absolute_difference_in_changes_between_members_as_percent_of_their_mean_size": 7.3}}}]}